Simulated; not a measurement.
{"formula": "CaSi6N8", "space_group": "Imm2", "property": "effective masses", "method": {"name": "r²SCAN without spin–orbit coupling or phonons, as the bare bands' conductivity masses, averaged over each edge's carriers at 300 K", "program": "The DFT code and BoltzTraP2 26.3.1", "known_error": "In our tests against HSE06 with spin–orbit coupling, r²SCAN's mean masses were 8% off for the electrons of 12 semiconductors and 13% off for the holes of nine, which were mostly too light."}, "notes": ["A carrier's mass is the harmonic mean over directions.", "The distance to the next band is the least at one k-point, among the states within 0.1 eV of the edge.", "Coordinates of k are in the reciprocal axes of the conventional cell.", "The remaining notes are on the crystal's structure and ground state.", "The gap in r²SCAN is typically 20 to 30% too narrow, by our tests."], "structure": {"cell": {"a": 7.905, "b": 9.228, "c": 4.811}, "sites": [["Ca", "2a", 0, 0, 0], ["Si", "4d", 0, 0.3723, 0.4397], ["Si", "8e", 0.2025, 0.3386, 0.9307], ["N", "4c", 0.2112, 0, 0.3553], ["N", "4d", 0, 0.3154, 0.7854], ["N", "8e", 0.1803, 0.3016, 0.2839]], "relaxed_in": "r²SCAN", "starting_structure": "a guess, made by putting other elements into another crystal's structure, and relaxing or resizing it with learned potentials"}, "values": {"electron_mass_mₑ": 1.4, "electron_masses_by_direction_mₑ": {"along b": 0.85, "along a": 1.4, "along c": 3.4}, "electron_density_of_states_mass_mₑ": 1.9, "effective_density_of_conduction_states_at_300_K_per_cm3": 6.5e+19, "conduction_bottom_at": "zone-boundary point k = (0, 1, 0)", "distance_to_the_next_conduction_band_eV": 1.43, "hole_mass_mₑ": 1.8, "hole_masses_by_direction_mₑ": {"along a": 0.83, "along b": 3.4, "along c": 6.0}, "hole_density_of_states_mass_mₑ": 3.5, "effective_density_of_valence_states_at_300_K_per_cm3": 1.7e+20, "valence_top_at": "zone-boundary point k = (0.5, 0, 0.5)", "distance_to_the_next_valence_band_eV": 0.42}, "ground_state": {"method": "r²SCAN", "program": "dft", "energy_above_hull_meV_per_atom": 43, "magnetic_order": "none"}, "run_times": {"this_property": ["r²SCAN single point with band energies (15 atoms, 72 k-points, bands at 71 k-points): 21 s on 4 vCPUs (AMD EPYC).", "r²SCAN single point with band energies, 4 runs (15 atoms, 72 k-points): from 19 s (bands at 254 k-points) to 21 s (bands at 320 k-points) on 16 vCPUs (AMD EPYC), summing to 80 s.", "BoltzTraP2, band interpolation and Boltzmann transport (15 atoms, 3 bands, 581 irreducible k-points): 7 s on 4 vCPUs (AMD EPYC).", "Together these used 23 vCPU-minutes."]}}